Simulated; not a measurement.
{"series": "Wet etching by OH⁻, with 3 further water molecules: SiF₃ bound to a dopant", "what_changes": "the group that leaves", "about": "These values are gathered from the members' own records, and the series may have further members that aren't given here. A pair of members is compared in the methods that have both. The methods disagree on it if two put it in opposite orders, each by more than any stated margin, and it's otherwise too close to tell if one is within that margin. Signs are counted likewise. A percentage is null where the mean size is within the margin. Agreement between methods doesn't show that they're right.", "quantities": [{"quantity": "the free-energy barrier at 25 °C, in kJ/mol, as the largest rise from the separate reactants, their complex or an intermediate", "methods_and_checks": ["Each cluster is a free molecule, whose name gives the bond that breaks after a dash, or as atoms 1 and 2 of its SMILES, and one step's rate isn't a film's etch rate. The functionals' values are def2-TZVPD single points by PySCF 2.15.1, in SMD water unless another continuum is named, on B3LYP-D4's structures, which a learned potential proposed, and with B3LYP-D4's vibrations. Any CCSD(T) is Psi4 1.11's DLPNO, with MP2's correction to the basis limit and ωB97M-V's solvation. The separate reactants are the cluster alone, and the etchant with its waters, each at 1 mol/L but for water, which is pure. Every method's barrier is along the path whose top is the lowest found by ωB97M-V, though it may start from a minimum beside that path, and every method's highest free energy is on that same path, which needn't be the lowest by the other methods. These calculations missed their check against measurements. ωB97M-V's barriers are 13 kJ/mol (17%) off on average for molecules in water, and order 49 of 53 clearly different pairs rightly, but its differences are about as far off as the measured ones are large. Against films' etch rates it's 27 kJ/mol (30%) off for Si, Ge and their compounds, and 44 (54%) too low for metals' oxides. It orders only 24 of 35 clear pairs of films rightly, and wrongly makes nitride faster than silica in dilute HF, and Ge slower than Si in H₂O₂.", "Water's own path also runs in such a bath, so a barrier above water's doesn't mean that this etchant slows the step."], "members": [{"member": "SiF₃–SiH₃", "note": "Associative.", "ωB97M-V": 72.4, "PBE0-D3(BJ)": 71.6, "r²SCAN-D4": 68.3, "LC-ωPBE-D3(BJ)": 91.6, "CCSD(T)": 76.0, "ωB97M-V in C-PCM": 67.6}, {"member": "SiF₃–BH₃⁻", "note": "Associative. Its record lists a doubt.", "ωB97M-V": 114.9, "PBE0-D3(BJ)": 112.7, "r²SCAN-D4": 91.1, "LC-ωPBE-D3(BJ)": 113.4, "CCSD(T)": 119.6, "ωB97M-V in C-PCM": 121.3}, {"member": "SiF₃–PH₂", "note": "Associative.", "ωB97M-V": 56.2, "PBE0-D3(BJ)": 55.0, "r²SCAN-D4": 52.7, "LC-ωPBE-D3(BJ)": 68.6, "CCSD(T)": 52.3, "ωB97M-V in C-PCM": 52.8}, {"member": "SiF₃–AsH₂", "note": "Associative.", "ωB97M-V": 46.7, "PBE0-D3(BJ)": 42.7, "r²SCAN-D4": 39.3, "LC-ωPBE-D3(BJ)": 54.8, "CCSD(T)": 42.1, "ωB97M-V in C-PCM": 47.7}, {"member": "SiF₃–SbH₂", "note": "Associative.", "ωB97M-V": 38.8, "PBE0-D3(BJ)": 36.3, "r²SCAN-D4": 33.8, "LC-ωPBE-D3(BJ)": 44.1, "CCSD(T)": 38.3, "ωB97M-V in C-PCM": 44.3}], "agreement": {"margin": 4.0, "all methods": {"on_each_member's_sign": {"agree": 5, "disagree": 0}, "on_each_pair's_order": {"agree": 9, "disagree": 0, "too_close_to_tell": 1}}, "PBE0-D3(BJ) against ωB97M-V": {"on_each_member's_sign": {"agree": 5, "disagree": 0}, "on_each_pair's_order": {"agree": 10, "disagree": 0}, "mean_difference": -2.14, "mean_absolute_difference_as_percent_of_the_mean_size": 3.3, "mean_absolute_difference_in_changes_between_members_as_percent_of_their_mean_size": 4.3}, "r²SCAN-D4 against ωB97M-V": {"on_each_member's_sign": {"agree": 5, "disagree": 0}, "on_each_pair's_order": {"agree": 10, "disagree": 0}, "mean_difference": -8.76, "mean_absolute_difference_as_percent_of_the_mean_size": 13.3, "mean_absolute_difference_in_changes_between_members_as_percent_of_their_mean_size": 24.7}, "LC-ωPBE-D3(BJ) against ωB97M-V": {"on_each_member's_sign": {"agree": 5, "disagree": 0}, "on_each_pair's_order": {"agree": 10, "disagree": 0}, "mean_difference": 8.7, "mean_absolute_difference_as_percent_of_the_mean_size": 14.1, "mean_absolute_difference_in_changes_between_members_as_percent_of_their_mean_size": 27.3}, "CCSD(T) against ωB97M-V": {"on_each_member's_sign": {"agree": 5, "disagree": 0}, "on_each_pair's_order": {"agree": 9, "disagree": 0, "too_close_to_tell": 1}, "mean_difference": -0.14, "mean_absolute_difference_as_percent_of_the_mean_size": 5.3, "mean_absolute_difference_in_changes_between_members_as_percent_of_their_mean_size": 14.7}, "ωB97M-V in C-PCM against ωB97M-V": {"on_each_member's_sign": {"agree": 5, "disagree": 0}, "on_each_pair's_order": {"agree": 9, "disagree": 0, "too_close_to_tell": 1}, "mean_difference": 0.94, "mean_absolute_difference_as_percent_of_the_mean_size": 6.4, "mean_absolute_difference_in_changes_between_members_as_percent_of_their_mean_size": 17.6}}}, {"quantity": "the path's highest free energy above the separate reactants at 25 °C, in kJ/mol", "methods_and_checks": ["Each cluster is a free molecule, whose name gives the bond that breaks after a dash, or as atoms 1 and 2 of its SMILES, and one step's rate isn't a film's etch rate. The functionals' values are def2-TZVPD single points by PySCF 2.15.1, in SMD water unless another continuum is named, on B3LYP-D4's structures, which a learned potential proposed, and with B3LYP-D4's vibrations. Any CCSD(T) is Psi4 1.11's DLPNO, with MP2's correction to the basis limit and ωB97M-V's solvation. The separate reactants are the cluster alone, and the etchant with its waters, each at 1 mol/L but for water, which is pure. Every method's barrier is along the path whose top is the lowest found by ωB97M-V, though it may start from a minimum beside that path, and every method's highest free energy is on that same path, which needn't be the lowest by the other methods. These calculations missed their check against measurements. ωB97M-V's barriers are 13 kJ/mol (17%) off on average for molecules in water, and order 49 of 53 clearly different pairs rightly, but its differences are about as far off as the measured ones are large. Against films' etch rates it's 27 kJ/mol (30%) off for Si, Ge and their compounds, and 44 (54%) too low for metals' oxides. It orders only 24 of 35 clear pairs of films rightly, and wrongly makes nitride faster than silica in dilute HF, and Ge slower than Si in H₂O₂.", "Water's own path also runs in such a bath, so a barrier above water's doesn't mean that this etchant slows the step."], "members": [{"member": "SiF₃–SiH₃", "ωB97M-V": 41.1, "PBE0-D3(BJ)": 43.8, "r²SCAN-D4": 37.4, "LC-ωPBE-D3(BJ)": 45.7, "CCSD(T)": 45.8, "ωB97M-V in C-PCM": 44.5}, {"member": "SiF₃–BH₃⁻", "ωB97M-V": 114.9, "PBE0-D3(BJ)": 112.7, "r²SCAN-D4": 91.1, "LC-ωPBE-D3(BJ)": 113.4, "CCSD(T)": 119.6, "ωB97M-V in C-PCM": 121.3}, {"member": "SiF₃–PH₂", "ωB97M-V": 37.0, "PBE0-D3(BJ)": 38.3, "r²SCAN-D4": 35.2, "LC-ωPBE-D3(BJ)": 39.4, "CCSD(T)": 38.4, "ωB97M-V in C-PCM": 40.3}, {"member": "SiF₃–AsH₂", "ωB97M-V": 40.4, "PBE0-D3(BJ)": 41.5, "r²SCAN-D4": 39.0, "LC-ωPBE-D3(BJ)": 42.5, "CCSD(T)": 42.1, "ωB97M-V in C-PCM": 47.7}, {"member": "SiF₃–SbH₂", "ωB97M-V": 34.8, "PBE0-D3(BJ)": 36.3, "r²SCAN-D4": 33.8, "LC-ωPBE-D3(BJ)": 35.8, "CCSD(T)": 38.3, "ωB97M-V in C-PCM": 44.3}], "agreement": {"margin": 4.0, "all methods": {"on_each_member's_sign": {"agree": 5, "disagree": 0}, "on_each_pair's_order": {"agree": 4, "disagree": 0, "too_close_to_tell": 6}}, "PBE0-D3(BJ) against ωB97M-V": {"on_each_member's_sign": {"agree": 5, "disagree": 0}, "on_each_pair's_order": {"agree": 7, "disagree": 0, "too_close_to_tell": 3}, "mean_difference": 0.88, "mean_absolute_difference_as_percent_of_the_mean_size": 3.3, "mean_absolute_difference_in_changes_between_members_as_percent_of_their_mean_size": 6.2}, "r²SCAN-D4 against ωB97M-V": {"on_each_member's_sign": {"agree": 5, "disagree": 0}, "on_each_pair's_order": {"agree": 5, "disagree": 0, "too_close_to_tell": 5}, "mean_difference": -6.34, "mean_absolute_difference_as_percent_of_the_mean_size": 11.8, "mean_absolute_difference_in_changes_between_members_as_percent_of_their_mean_size": 29.2}, "LC-ωPBE-D3(BJ) against ωB97M-V": {"on_each_member's_sign": {"agree": 5, "disagree": 0}, "on_each_pair's_order": {"agree": 7, "disagree": 0, "too_close_to_tell": 3}, "mean_difference": 1.72, "mean_absolute_difference_as_percent_of_the_mean_size": 4.3, "mean_absolute_difference_in_changes_between_members_as_percent_of_their_mean_size": 8.3}, "CCSD(T) against ωB97M-V": {"on_each_member's_sign": {"agree": 5, "disagree": 0}, "on_each_pair's_order": {"agree": 6, "disagree": 0, "too_close_to_tell": 4}, "mean_difference": 3.2, "mean_absolute_difference_as_percent_of_the_mean_size": 6.0, "mean_absolute_difference_in_changes_between_members_as_percent_of_their_mean_size": 5.8}, "ωB97M-V in C-PCM against ωB97M-V": {"on_each_member's_sign": {"agree": 5, "disagree": 0}, "on_each_pair's_order": {"agree": 5, "disagree": 0, "too_close_to_tell": 5}, "mean_difference": 5.98, "mean_absolute_difference_as_percent_of_the_mean_size": 11.1, "mean_absolute_difference_in_changes_between_members_as_percent_of_their_mean_size": 9.9}}}]}